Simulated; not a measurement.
{"formula": "Ca3P2S8", "space_group": "P-3m1", "property": "dielectric response", "method": {"name": "r²SCAN perturbation theory, at 0 K", "program": "dft", "known_error": "In our tests against measurements, in r²SCAN, electronic permittivities of main-group and closed-shell compounds were typically 4% too high (65 crystals)."}, "notes": ["The indices and the reflectance, at normal incidence, hold well below the gap and above the vibrations, and the polarisability is by Clausius and Mossotti's relation. A single permittivity is a mean over directions, and the single index and the reflectance follow from the mean electronic permittivity. The principal indices are listed lowest first, and the birefringence is their spread.", "Tensors have x along a and y in the plane of a and b, and a Born tensor is that of the atom at its site's listed position, with a row for each direction of the field. An element's sites are numbered in the structure's order.", "The listed frequencies are harmonic, at Γ and transverse, with each degenerate set given once, and a negative one is imaginary. Stability away from Γ wasn't calculated.", "The remaining notes are on the crystal's structure and ground state.", "The gap in r²SCAN is typically 20 to 30% too narrow, by our tests."], "structure": {"cell": {"a": 6.496, "c": 7.945}, "sites": [["Ca", "1a", 0, 0, 0], ["Ca", "2d", "1/3", "2/3", 0.3892], ["P", "2d", "1/3", "2/3", 0.7971], ["S", "2d", "1/3", "2/3", 0.0472], ["S", "6i", 0.1672, 0.8328, 0.6949]], "relaxed_in": "r²SCAN", "starting_structure": "a guess, made by putting other elements into another crystal's structure, and relaxing or resizing it with learned potentials"}, "values": {"static_permittivity": null, "electronic_permittivity": 5.14, "ionic_permittivity": null, "refractive_index": 2.27, "principal_refractive_indices": [2.262, 2.262, 2.278], "birefringence": 0.016, "reflectance_below_the_gap": 0.15, "electronic_polarisability_Å3_per_formula_unit": 40.2, "static_permittivity_tensor": null, "electronic_permittivity_tensor": [[5.12, 0, 0], [0, 5.12, 0], [0, 0, 5.19]], "born_charges_e": [{"site": "Ca1", "mean": 2.87, "tensor": [[2.98, 0, 0], [0, 2.98, 0], [0, 0, 2.65]]}, {"site": "Ca2", "mean": 2.85, "tensor": [[2.47, 0, 0], [0, 2.47, 0], [0, 0, 3.61]]}, {"site": "P", "mean": 2.79, "tensor": [[2.48, 0, 0], [0, 2.48, 0], [0, 0, 3.42]]}, {"site": "S1", "mean": -1.8, "tensor": [[-0.96, 0, 0], [0, -0.96, 0], [0, 0, -3.48]]}, {"site": "S2", "mean": -1.76, "tensor": [[-2.08, 0.44, -0.21], [0.44, -1.57, 0.12], [-0.15, 0.09, -1.62]]}], "infrared_active_frequencies_cm-1": [-101, -53, 78, 126, 173, 182, 254, 312, 466, 568, 639], "permittivity_that_each_adds": null, "other_optical_frequencies_cm-1": [-113, -86, -82, 63, 83, 126, 179, 189, 248, 323, 469, 551, 625], "highest_polar_longitudinal_frequency_cm-1": 681}, "ground_state": {"method": "r²SCAN", "program": "dft", "energy_above_hull_meV_per_atom": 125, "magnetic_order": "none"}, "notes_on_the_results": {"notes": ["The static permittivity is too unsure to count as a result. A vibration at Γ is imaginary, at 113i cm⁻¹, so in r²SCAN the crystal would distort, unless zero-point motion or heat holds it. The ions' response holds only at a minimum. Moving the atoms along the vibration at 113i cm⁻¹ would lower the space group to P-3. From the electrons and the real vibrations alone, the static permittivity would be 12.5 in the plane of a and b and 13.1 along c, with a mean of 12.7. That leaves out a polar vibration that came out imaginary or at zero, so a real crystal's value may be far higher for a field along that vibration's dipole.", "The lowest optical vibration's kinetic energy is 100% S, and the highest one's 61% P and 38% S.", "By site, the lowest vibration's kinetic energy is 100% S2.", "The structure's symmetry forbids piezoelectricity."]}, "run_times": {"this_property": ["r²SCAN DFPT Γ-point phonons, permittivity and Born charges with their ground state (13 atoms, 72 k-points, further k-points of its own for the field's response): 54 s on 16 vCPUs (Intel Xeon)."]}}